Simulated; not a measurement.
{"formula": "Ba2La2Si4O13", "space_group": "P-1", "property": "Bader charges", "method": {"name": "r²SCAN, with Bader's analysis of the density", "program": "our DFT code", "known_error": "In our tests on over 100 crystals, our DFT code's and VASP's mean charges of an element differed by 0.01 e in the median, and by about 0.3 e at most, in perchlorates, where our DFT code's match a calculation with all the electrons."}, "notes": ["Sites are numbered by element in the order of the structure's list, and are given only where an element's atoms differ by 0.05 e or more.", "A Bader charge is not an oxidation state: in a salt it's usually smaller, and in an alloy it also counts how the atoms share the space.", "Our own script averages the atoms' charges, and gives any maximum of the density on a bond between two like atoms of a non-metal or metalloid to those atoms.", "The remaining notes are on the crystal's structure and ground state.", "The gap in r²SCAN is typically 20 to 30% too narrow, by our tests."], "structure": {"cell": {"a": 6.737, "b": 8.986, "c": 10.232, "alpha": 86.69, "beta": 73.51, "gamma": 86.55}, "sites": [["Ba", "2i", 0.2231, 0.3326, 0.0573], ["Ba", "2i", 0.2442, 0.172, 0.4222], ["La", "2i", 0.1883, 0.8906, 0.1039], ["La", "2i", 0.3087, 0.6218, 0.3989], ["Si", "2i", 0.1118, 0.4316, 0.6753], ["Si", "2i", 0.1986, 0.8773, 0.6563], ["Si", "2i", 0.3214, 0.6138, 0.8221], ["Si", "2i", 0.3933, 0.0599, 0.8129], ["O", "2i", 0.0164, 0.43, 0.3771], ["O", "2i", 0.0247, 0.7151, 0.2982], ["O", "2i", 0.0277, 0.1092, 0.2387], ["O", "2i", 0.1597, 0.4807, 0.8169], ["O", "2i", 0.1717, 0.0885, 0.9255], ["O", "2i", 0.193, 0.8739, 0.5009], ["O", "2i", 0.2094, 0.6818, 0.9666], ["O", "2i", 0.3341, 0.4021, 0.5621], ["O", "2i", 0.3314, 0.726, 0.6871], ["O", "2i", 0.3468, 0.0152, 0.6679], ["O", "2i", 0.4489, 0.4567, 0.1999], ["O", "2i", 0.4749, 0.0762, 0.1344], ["O", "2i", 0.4726, 0.7927, 0.2081]], "relaxed_in": "r²SCAN", "starting_structure": "a guess, made by putting other elements into another crystal's structure, and relaxing or resizing it with learned potentials"}, "values": {"mean_charges_e": {"Ba": 1.66, "La": 2.26, "Si": 3.3, "O": -1.62}, "charges_of_unlike_sites_e": {"O1": -1.6, "O2": -1.58, "O3": -1.6, "O4": -1.7, "O5": -1.58, "O6": -1.6, "O7": -1.59, "O8": -1.59, "O9": -1.71, "O10": -1.7, "O11": -1.61, "O12": -1.6, "O13": -1.58}, "mean_basin_volumes_Å3": {"Ba": 23.9, "La": 18.1, "Si": 2.8, "O": 15.5}}, "ground_state": {"method": "r²SCAN", "program": "our DFT code", "energy_above_hull_meV_per_atom": 0, "magnetic_order": "none"}, "run_times": {"this_property": ["Our DFT code, r²SCAN single point with Bader charges (42 atoms, 72 k-points): 40 s on 16 vCPUs (AMD EPYC)."]}}